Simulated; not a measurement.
{"series": "B at the Σ3 (112)[1-10] symmetric tilt boundary of bcc metals", "what_changes": "the host", "about": "These values are gathered from the members' own records, and the series may have further members that aren't given here. A pair of members is compared in the methods that have both. The methods disagree on it if two put it in opposite orders, each by more than any stated margin, and it's otherwise too close to tell if one is within that margin. Signs are counted likewise. A percentage is null where the mean size is within the margin. Agreement between methods doesn't show that they're right.", "quantities": [{"quantity": "segregation energy, in eV: the guest's lowest form at the boundary less its lowest in the bulk, so negative where it's bound", "methods_and_checks": ["r²SCAN relaxations, from a learned potential's search, with the other methods as single points on those structures, scaled to their own lattices. They're at 0 K, with one guest in a small periodic cell. In our tests on 14 cases in metals, twice the area moved the lowest segregation energy by 0.04 eV on average (6% of the mean size, and at most 0.20 eV), and the change in the work of separation by 0.05 eV on average (5% of the mean size, and at most 0.39 eV). Harder searches on other potentials found a form over 0.05 eV lower, in the bulk or at the boundary, in none of 40 random cases, and on the faces in 1 of 40. This sort missed its lab check, of segregation energies in metals. Differences between guests' enthalpies in one metal were off by 0.43 eV, or 139% of their measured size. The median of three of our higher-energy boundaries stood for a polycrystal. Ours is the lowest site's energy at 0 K, while a measurement is made hot, and averages over many sites."], "members": [{"member": "Mo", "r²SCAN": -1.32, "PBEsol": -1.29, "RPBE": -1.22}, {"member": "W", "r²SCAN": -1.7, "PBEsol": -1.64, "RPBE": -1.54}], "agreement": {"margin": 0.05, "all methods": {"on_each_member's_sign": {"agree": 2, "disagree": 0}, "on_each_pair's_order": {"agree": 1, "disagree": 0}}, "PBEsol against r²SCAN": {"on_each_member's_sign": {"agree": 2, "disagree": 0}, "on_each_pair's_order": {"agree": 1, "disagree": 0}, "mean_difference": 0.045, "mean_absolute_difference_as_percent_of_the_mean_size": 3.0, "mean_absolute_difference_in_changes_between_members_as_percent_of_their_mean_size": 7.9}, "RPBE against r²SCAN": {"on_each_member's_sign": {"agree": 2, "disagree": 0}, "on_each_pair's_order": {"agree": 1, "disagree": 0}, "mean_difference": 0.13, "mean_absolute_difference_as_percent_of_the_mean_size": 8.6, "mean_absolute_difference_in_changes_between_members_as_percent_of_their_mean_size": 15.8}}}, {"quantity": "change in the ideal work of separation, in eV for each guest, when the boundary is parted into two free faces, with the guest in its lowest form on or just under either face", "methods_and_checks": ["r²SCAN relaxations, from a learned potential's search, with the other methods as single points on those structures, scaled to their own lattices. They're at 0 K, with one guest in a small periodic cell. In our tests on 14 cases in metals, twice the area moved the lowest segregation energy by 0.04 eV on average (6% of the mean size, and at most 0.20 eV), and the change in the work of separation by 0.05 eV on average (5% of the mean size, and at most 0.39 eV). Harder searches on other potentials found a form over 0.05 eV lower, in the bulk or at the boundary, in none of 40 random cases, and on the faces in 1 of 40. This sort passed its lab check, of the sign of a guest's effect on cohesion in metals. Most of those measurements are loose, and the size of the change is unchecked."], "members": [{"member": "Mo", "r²SCAN": -0.96, "PBEsol": -0.92, "RPBE": -0.8}, {"member": "W", "r²SCAN": -1.09, "PBEsol": -1.02, "RPBE": -0.93}], "agreement": {"margin": 0.05, "all methods": {"on_each_member's_sign": {"agree": 2, "disagree": 0}, "on_each_pair's_order": {"agree": 1, "disagree": 0}}, "PBEsol against r²SCAN": {"on_each_member's_sign": {"agree": 2, "disagree": 0}, "on_each_pair's_order": {"agree": 1, "disagree": 0}, "mean_difference": 0.055, "mean_absolute_difference_as_percent_of_the_mean_size": 5.4, "mean_absolute_difference_in_changes_between_members_as_percent_of_their_mean_size": 23.1}, "RPBE against r²SCAN": {"on_each_member's_sign": {"agree": 2, "disagree": 0}, "on_each_pair's_order": {"agree": 1, "disagree": 0}, "mean_difference": 0.16, "mean_absolute_difference_as_percent_of_the_mean_size": 15.6, "mean_absolute_difference_in_changes_between_members_as_percent_of_their_mean_size": 0.0}}}]}